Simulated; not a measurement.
{"formula": "CaY2PtO6", "space_group": "P2_1/c", "property": "infrared spectrum", "method": {"name": "r²SCAN, from the harmonic vibrations at Γ and the Born charges", "program": "dft", "known_error": "In our tests of r²SCAN on 200 measured infrared and Raman lines of 41 crystals, half of the frequencies were within 1.6% and nine in ten within 7%, soft ones worst, but no intensity was compared with a measurement."}, "notes": ["By symmetry, the optical modes are 12Ag + 12Bg, seen in Raman spectra alone; and 17Au + 16Bu, seen in infrared spectra alone.", "Only a few kinds of bond are examined in naming a mode's motion, so it may also stretch others.", "The lines are at their harmonic, transverse frequencies. Stability away from Γ wasn't calculated. Intensities are areas, averaged over directions and for a mole of the formula as it's written. A relative one has the largest as 100, and is null where symmetry forbids the line. Brackets give the direction of the field that is absorbed. Only the main shares of the kinetic energy are given.", "The values leave out spin–orbit coupling.", "The remaining notes are on the crystal's structure and ground state.", "In our tests on compounds of Rh, Ir, Pd, Pt or Au with oxygen or a halogen, the gap in r²SCAN was typically 30 to 50% narrower than HSE06's, which may itself be too wide."], "caution": "Some of these results are doubtful; see the notes after them.", "values": {"infrared_active_lines": 33, "strongest_line_cm-1": 525, "its_intensity_km_per_mol": 879, "total_intensity_km_per_mol": 7442, "highest_polar_longitudinal_frequency_cm-1": 697, "lines": [{"frequency_cm-1": 64, "symmetry": "Au (∥ b)", "relative_intensity": 0, "raman_active": false, "kinetic_energy": "Pt 38%, Y 31%, O 30%", "motion": "shifts PtO₆ groups"}, {"frequency_cm-1": 71, "symmetry": "Bg", "relative_intensity": null, "raman_active": true, "kinetic_energy": "O 62%, Y 38%"}, {"frequency_cm-1": 71, "symmetry": "Ag", "relative_intensity": null, "raman_active": true, "kinetic_energy": "Y 65%, O 35%", "motion": "stretches Y–O"}, {"frequency_cm-1": 82, "symmetry": "Bu (⊥ b)", "relative_intensity": 30, "raman_active": false, "kinetic_energy": "Pt 40%, O 36%, Y 20%", "motion": "shifts PtO₆ groups"}, {"frequency_cm-1": 118, "symmetry": "Au (∥ b)", "relative_intensity": 8, "raman_active": false, "kinetic_energy": "Y 77%"}, {"frequency_cm-1": 128, "symmetry": "Bg", "relative_intensity": null, "raman_active": true, "kinetic_energy": "Y 93%"}, {"frequency_cm-1": 135, "symmetry": "Au (∥ b)", "relative_intensity": 0, "raman_active": false, "kinetic_energy": "Pt 53%, Ca 19%", "motion": "shifts PtO₆ groups"}, {"frequency_cm-1": 142, "symmetry": "Bu (⊥ b)", "relative_intensity": 34, "raman_active": false, "kinetic_energy": "Pt 43%, Y 35%"}, {"frequency_cm-1": 142, "symmetry": "Ag", "relative_intensity": null, "raman_active": true, "kinetic_energy": "Y 86%"}, {"frequency_cm-1": 148, "symmetry": "Au (∥ b)", "relative_intensity": 1, "raman_active": false, "kinetic_energy": "Pt 43%, Y 39%"}, {"frequency_cm-1": 151, "symmetry": "Ag", "relative_intensity": null, "raman_active": true, "kinetic_energy": "Y 65%, O 35%", "motion": "stretches Y–O"}, {"frequency_cm-1": 159, "symmetry": "Bu (⊥ b)", "relative_intensity": 0, "raman_active": false, "kinetic_energy": "Y 68%, Ca 21%"}, {"frequency_cm-1": 169, "symmetry": "Bu (⊥ b)", "relative_intensity": 43, "raman_active": false, "kinetic_energy": "Y 54%, Pt 34%"}, {"frequency_cm-1": 187, "symmetry": "Au (∥ b)", "relative_intensity": 24, "raman_active": false, "kinetic_energy": "Y 46%, Pt 40%"}, {"frequency_cm-1": 206, "symmetry": "Bg", "relative_intensity": null, "raman_active": true, "kinetic_energy": "Y 77%, O 23%", "motion": "stretches Y–O"}, {"frequency_cm-1": 222, "symmetry": "Au (∥ b)", "relative_intensity": 10, "raman_active": false, "kinetic_energy": "Ca 51%, O 28%"}, {"frequency_cm-1": 225, "symmetry": "Bg", "relative_intensity": null, "raman_active": true, "kinetic_energy": "Y 58%, O 42%", "motion": "stretches Y–O"}, {"frequency_cm-1": 233, "symmetry": "Bu (⊥ b)", "relative_intensity": 11, "raman_active": false, "kinetic_energy": "Ca 81%"}, {"frequency_cm-1": 234, "symmetry": "Au (∥ b)", "relative_intensity": 2, "raman_active": false, "kinetic_energy": "O 66%", "motion": "bends PtO₆ groups"}, {"frequency_cm-1": 249, "symmetry": "Ag", "relative_intensity": null, "raman_active": true, "kinetic_energy": "O 64%, Y 36%"}, {"frequency_cm-1": 258, "symmetry": "Ag", "relative_intensity": null, "raman_active": true, "kinetic_energy": "O 61%, Y 39%", "motion": "stretches Y–O"}, {"frequency_cm-1": 260, "symmetry": "Bu (⊥ b)", "relative_intensity": 7, "raman_active": false, "kinetic_energy": "O 63%, Pt 29%", "motion": "bends PtO₆ groups"}, {"frequency_cm-1": 273, "symmetry": "Au (∥ b)", "relative_intensity": 1, "raman_active": false, "kinetic_energy": "O 71%", "motion": "bends PtO₆ groups"}, {"frequency_cm-1": 289, "symmetry": "Bu (⊥ b)", "relative_intensity": 26, "raman_active": false, "kinetic_energy": "O 50%, Ca 42%"}, {"frequency_cm-1": 295, "symmetry": "Ag", "relative_intensity": null, "raman_active": true, "kinetic_energy": "O 97%"}, {"frequency_cm-1": 299, "symmetry": "Bg", "relative_intensity": null, "raman_active": true, "kinetic_energy": "O 91%", "motion": "turns PtO₆ groups"}, {"frequency_cm-1": 301, "symmetry": "Bu (⊥ b)", "relative_intensity": 0, "raman_active": false, "kinetic_energy": "Ca 45%, O 33%, Pt 20%"}, {"frequency_cm-1": 305, "symmetry": "Bg", "relative_intensity": null, "raman_active": true, "kinetic_energy": "O 93%", "motion": "turns PtO₆ groups"}, {"frequency_cm-1": 306, "symmetry": "Au (∥ b)", "relative_intensity": 19, "raman_active": false, "kinetic_energy": "Ca 70%, O 23%"}, {"frequency_cm-1": 324, "symmetry": "Au (∥ b)", "relative_intensity": 6, "raman_active": false, "kinetic_energy": "Ca 52%, O 21%, Y 19%"}, {"frequency_cm-1": 334, "symmetry": "Bu (⊥ b)", "relative_intensity": 6, "raman_active": false, "kinetic_energy": "Ca 45%, O 29%, Y 25%"}, {"frequency_cm-1": 346, "symmetry": "Au (∥ b)", "relative_intensity": 23, "raman_active": false, "kinetic_energy": "O 71%, Ca 21%", "motion": "bends PtO₆ groups"}, {"frequency_cm-1": 378, "symmetry": "Ag", "relative_intensity": null, "raman_active": true, "kinetic_energy": "O 99%", "motion": "bends PtO₆ groups"}, {"frequency_cm-1": 385, "symmetry": "Bu (⊥ b)", "relative_intensity": 17, "raman_active": false, "kinetic_energy": "O 72%, Ca 20%", "motion": "bends PtO₆ groups"}, {"frequency_cm-1": 401, "symmetry": "Au (∥ b)", "relative_intensity": 7, "raman_active": false, "kinetic_energy": "O 84%", "motion": "bends PtO₆ groups"}, {"frequency_cm-1": 407, "symmetry": "Bu (⊥ b)", "relative_intensity": 57, "raman_active": false, "kinetic_energy": "O 90%", "motion": "bends PtO₆ groups"}, {"frequency_cm-1": 417, "symmetry": "Bg", "relative_intensity": null, "raman_active": true, "kinetic_energy": "O 93%", "motion": "bends PtO₆ groups"}, {"frequency_cm-1": 418, "symmetry": "Ag", "relative_intensity": null, "raman_active": true, "kinetic_energy": "O 96%", "motion": "stretches Y–O"}, {"frequency_cm-1": 437, "symmetry": "Ag", "relative_intensity": null, "raman_active": true, "kinetic_energy": "O 99%", "motion": "bends PtO₆ groups"}, {"frequency_cm-1": 437, "symmetry": "Bg", "relative_intensity": null, "raman_active": true, "kinetic_energy": "O 91%", "motion": "bends PtO₆ groups"}, {"frequency_cm-1": 444, "symmetry": "Bu (⊥ b)", "relative_intensity": 93, "raman_active": false, "kinetic_energy": "O 87%", "motion": "bends PtO₆ groups"}, {"frequency_cm-1": 454, "symmetry": "Au (∥ b)", "relative_intensity": 39, "raman_active": false, "kinetic_energy": "O 90%", "motion": "bends PtO₆ groups"}, {"frequency_cm-1": 459, "symmetry": "Au (∥ b)", "relative_intensity": 17, "raman_active": false, "kinetic_energy": "O 92%", "motion": "bends PtO₆ groups"}, {"frequency_cm-1": 503, "symmetry": "Bg", "relative_intensity": null, "raman_active": true, "kinetic_energy": "O 99%", "motion": "bends PtO₆ groups"}, {"frequency_cm-1": 519, "symmetry": "Bu (⊥ b)", "relative_intensity": 13, "raman_active": false, "kinetic_energy": "O 93%", "motion": "bends PtO₆ groups"}, {"frequency_cm-1": 525, "symmetry": "Bu (⊥ b)", "relative_intensity": 100, "raman_active": false, "kinetic_energy": "O 92%", "motion": "stretches Pt–O antisymmetrically"}, {"frequency_cm-1": 532, "symmetry": "Au (∥ b)", "relative_intensity": 61, "raman_active": false, "kinetic_energy": "O 90%", "motion": "stretches Pt–O antisymmetrically"}, {"frequency_cm-1": 541, "symmetry": "Bu (⊥ b)", "relative_intensity": 14, "raman_active": false, "kinetic_energy": "O 94%", "motion": "stretches Pt–O antisymmetrically"}, {"frequency_cm-1": 577, "symmetry": "Au (∥ b)", "relative_intensity": 76, "raman_active": false, "kinetic_energy": "O 89%", "motion": "stretches Pt–O antisymmetrically"}, {"frequency_cm-1": 591, "symmetry": "Ag", "relative_intensity": null, "raman_active": true, "kinetic_energy": "O 100%", "motion": "stretches Pt–O antisymmetrically"}, {"frequency_cm-1": 594, "symmetry": "Bu (⊥ b)", "relative_intensity": 84, "raman_active": false, "kinetic_energy": "O 88%", "motion": "stretches Pt–O antisymmetrically"}, {"frequency_cm-1": 595, "symmetry": "Au (∥ b)", "relative_intensity": 15, "raman_active": false, "kinetic_energy": "O 89%", "motion": "stretches Pt–O antisymmetrically"}, {"frequency_cm-1": 610, "symmetry": "Bg", "relative_intensity": null, "raman_active": true, "kinetic_energy": "O 99%", "motion": "stretches Pt–O antisymmetrically"}, {"frequency_cm-1": 622, "symmetry": "Ag", "relative_intensity": null, "raman_active": true, "kinetic_energy": "O 100%", "motion": "stretches Pt–O antisymmetrically"}, {"frequency_cm-1": 626, "symmetry": "Bg", "relative_intensity": null, "raman_active": true, "kinetic_energy": "O 99%", "motion": "stretches Pt–O"}, {"frequency_cm-1": 661, "symmetry": "Ag", "relative_intensity": null, "raman_active": true, "kinetic_energy": "O 100%", "motion": "stretches Pt–O"}, {"frequency_cm-1": 666, "symmetry": "Bg", "relative_intensity": null, "raman_active": true, "kinetic_energy": "O 100%", "motion": "stretches Pt–O"}]}, "structure": {"cell": {"a": 5.464, "b": 5.833, "c": 9.645, "beta": 124.56}, "sites": [["Ca", "2a", 0, 0, 0], ["Y", "4e", 0.2663, 0.0662, 0.7436], ["Pt", "2d", 0.5, 0, 0.5], ["O", "4e", 0.1279, 0.0734, 0.2694], ["O", "4e", 0.2555, 0.6775, 0.0589], ["O", "4e", 0.4121, 0.2095, 0.0812]], "relaxed_in": "r²SCAN", "starting_structure": "a guess, made by putting other elements into a known structure and scaling its cell"}, "ground_state": {"method": "r²SCAN", "program": "dft", "energy_above_hull_meV_per_atom": 67, "magnetic_order": "none"}, "notes_on_the_results": {"notes": ["The second strongest line, at 444 cm⁻¹, is 93% as strong as the strongest, so a small error could make them change places.", "The Born charges, as means over directions and each element's atoms, are 2.71 for Ca, 3.90 for Y, 2.68 for Pt and −2.20 for O. A line's dipole needn't follow from the mean Born charges, since their principal values run from −3.33 to −1.32 for O."]}, "run_times": {"this_property": ["r²SCAN DFPT Γ-point phonons, permittivity and Born charges with their ground state (20 atoms, 60 k-points, further k-points of its own for the field's response): 94 s on 16 vCPUs (Intel Xeon)."]}}